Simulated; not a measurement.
{"title": "Diffusion of Rh through TiSi₂, as an interstitial", "series": ["Guests in TiSi₂, between the sites", "Rh in silicides, between the sites"], "method": "Plane-wave PAW DFT in our DFT code, in a neutral periodic cell of the ideal crystal, of fixed size, at 0 K, with no zero-point energy or spin–orbit coupling. The learned potential PET-OMat-S 1.0 proposed starting structures, and gives none of the values. r²SCAN relaxed them with quicker settings: a 2×2×2 k-mesh, a smearing of 0.2 eV, coarser grids, larger cores for a host's late metals, and plane waves that fade out around 390 eV. r²SCAN's energies are single points at those structures, on a 6×6×5 mesh (interpolated from a coarser one) with that cutoff at 450 eV and a search for lower electronic and magnetic states, and are extrapolated from a smearing of 0.1 eV to none. PBEsol, RPBE and optB86b-vdW gave single points on the coarse mesh, with spin only where r²SCAN has moments and with those structures stretched to each one's own lattice, and take r²SCAN's correction for the mesh.", "search": "The potential found 9 forms and tried 61 paths between them. r²SCAN then made 16 relaxations, screened the saddles that could matter by single points, and made 8 climbing-image elastic bands, from bent starts. No saddle's vibrations were calculated. The search lets the guest push out a host atom that stays near, but adds no other defect to the ideal crystal. This is diffusion through the perfect lattice, while in a real film grain boundaries are often much faster.", "definitions": "The migration barrier is the highest saddle of the lowest path found on which the guest can travel without end, over the defect's lowest form. The highest saddle over the guest's own element is the solution energy plus the barrier. The guest comes from face-centred cubic Rh. A relaxation volume is by how much the defect would swell the crystal at a fixed shape (which the bulk modulus also assumes), and directions are on the conventional cell's three axes.", "known_errors": "Interstitials' barriers in compounds haven't been checked against measurements. In tests, a final mesh 1.6 times as dense moved 9 barriers by 0.01 eV on average (0.4% of their size, and 0.03 eV at most), and 21 vacancies' formation energies by 0.03 eV on average (1.4% of their size, and 0.13 eV at most). Cells of twice the size moved 14 barriers by 0.09 eV on average (3.0% of their size, and 0.39 eV at most), and 12 vacancies' formation energies by 0.07 eV on average (2.3% of their size, and 0.29 eV at most). VASP in our DFT code's place moved 7 barriers by 0.01 eV on average (0.3% of their size, and 0.02 eV at most), and 4 vacancies' formation energies by 0.01 eV on average (0.3% of their size, and 0.02 eV at most). The search can miss a lower path or form. Of 53 routes that a test searched again, twice as hard and with other potentials, 4 ended with a saddle or a resting form over 0.1 eV lower, and 2 with one that much higher, by up to 23% of the barrier. ", "host": {"name": "TiSi₂", "structure": "the C54 phase", "space_group": "Fddd (70)", "r²SCAN lattice constants, Å": [4.779, 8.227, 8.523], "r²SCAN bulk modulus, GPa": 151, "supercell": "96 sites, at least 11.85 Å from their images", "formation energy, eV per atom": {"r²SCAN": -0.53, "PBEsol": -0.67, "RPBE": -0.52, "optB86b-vdW": -0.55}, "r²SCAN mean Bader charges, e": {"Ti": 1.25, "Si": -0.62}, "r²SCAN chemical potentials, in eV from the pure elements'": {"Ti-rich": {"Ti": 0.0, "Si": -0.79}, "Si-rich": {"Ti": -1.59, "Si": 0.0}}}, "values": {"migration barrier, eV": {"r²SCAN": 1.05, "PBEsol": 1.0, "RPBE": 1.03, "optB86b-vdW": 1.01}, "solution energy, eV": {"r²SCAN": 1.42, "PBEsol": 1.79, "RPBE": 1.46, "optB86b-vdW": 1.55}, "highest saddle over the guest's own element, eV": {"r²SCAN": 2.47, "PBEsol": 2.78, "RPBE": 2.48, "optB86b-vdW": 2.57}, "directions": "That barrier is for travel in all three dimensions.", "agreement": "r²SCAN, PBEsol, RPBE and optB86b-vdW put the migration barrier from 1.00 to 1.05 eV, a spread of 5% of r²SCAN's value."}, "rates": {"about": "Each is log₁₀ of a rate in s⁻¹, as ν exp(−E/kT) with that functional's energy. ν is 2.8 THz, the frequency in a sine-shaped well of the limiting hop's r²SCAN height, length and mass. That leaves out the entropy and the number of equivalent hops, which can add two or more decades, and an error of 0.1 eV is 0.75 decades at 400 °C.", "one interstitial's passages over the highest saddle": {"100 °C": {"r²SCAN": -1.8, "PBEsol": -1.0, "RPBE": -1.4, "optB86b-vdW": -1.3}, "400 °C": {"r²SCAN": 4.6, "PBEsol": 5.0, "RPBE": 4.8, "optB86b-vdW": 4.9}, "800 °C": {"r²SCAN": 7.5, "PBEsol": 7.8, "RPBE": 7.6, "optB86b-vdW": 7.7}}}, "the lowest form, in r²SCAN": {"form": "The guest lies off the sites, 1.56 Å from the nearest. Empty or shared sites: Si (1.6 Å from the guest), Si (1.6 Å from the guest). An atom of Si lies off the sites, 2.19 Å from the guest. An atom of Si lies off the sites, 2.19 Å from the guest.", "guest's nearest atoms' distances, Å": {"Si": [2.19, 2.19, 2.25, 2.25], "Ti": [2.61, 2.61, 2.79, 2.79]}, "guest's Bader charge, e": -2.43, "guest's Bader volume, Å³": 20.6, "guest's moment, μB": 0.0, "relaxation volume, Å³": 25.6, "atoms around the guest (x y z from it, Å)": "Si 1.82 0.49 1.12; Si -1.82 -0.48 1.12; Si 0.12 -1.59 -1.60; Si -0.11 1.59 -1.60; Ti 1.26 -2.18 0.72; Ti -1.26 2.18 0.72; Ti -2.39 -0.01 -1.42; Ti 2.40 0.01 -1.42; Ti 0.00 0.00 2.89"}, "the highest saddle, in r²SCAN": {"on a hop in which": "the guest moves 2.48 Å", "guest's nearest atoms' distances, Å": {"Si": [2.3, 2.3, 2.66, 2.66, 2.73, 2.73], "Ti": [2.52, 2.52]}, "guest's Bader charge, e": -1.14, "guest's Bader volume, Å³": 18.2, "guest's moment, μB": 0.0, "relaxation volume, Å³": 20.7, "atoms around the guest (x y z from it, Å)": "Si -1.41 -0.79 -1.64; Si 1.41 0.79 1.64; Ti -1.93 -1.15 1.13; Ti 1.93 1.15 -1.13; Si 0.58 -2.34 1.12; Si -0.58 2.34 -1.12; Si 1.79 -1.76 -1.07; Si -1.79 1.76 1.07; Ti -0.60 -3.08 -1.03; Ti 0.60 3.08 1.03; Ti 3.01 -1.04 1.07; Ti -3.01 1.04 -1.07; Ti -0.59 1.00 3.18; Ti 0.59 -1.00 -3.19"}, "path": {"about": "Energies here are r²SCAN's with the quicker settings, over form A, which is the lowest with the final ones. These hops can be repeated without end, and each round advances the guest by 2.38 Å along [1 1 0] on average.", "forms": {"A": {"energy, eV": 0.0, "form": "The guest lies off the sites, 1.56 Å from the nearest. Empty or shared sites: Si (1.6 Å from the guest), Si (1.6 Å from the guest). An atom of Si lies off the sites, 2.19 Å from the guest. An atom of Si lies off the sites, 2.19 Å from the guest."}}, "hops": [{"from": "A", "to": "A", "in which": "the guest moves 2.48 Å", "top, eV": 1.01}]}, "run_times": ["r²SCAN relaxation of the perfect supercell, in our DFT code (96 atoms): 31 s on 16 vCPUs (AMD EPYC).", "r²SCAN single points at the full cutoff, on the fine mesh with a search for lower electronic states, and on the coarse mesh, in our DFT code, 4 runs (96 to 97 atoms): 315 to 924 s each on 16 vCPUs (AMD EPYC, Intel Xeon).", "single points in PBEsol, RPBE, optB86b-vdW, in our DFT code, 2 runs (96 to 97 atoms): 58 to 274 s each on 8 vCPUs (AMD EPYC).", "relaxations of a reference crystal or molecule in each functional, in our DFT code, 8 runs (1 to 8 atoms): 6 to 98 s each on 8 vCPUs (AMD EPYC).", "a search for forms and paths with the learned potential PET-OMat-S 1.0, which only proposes structures (97 atoms): 465 s on 8 vCPUs (Intel Xeon).", "a stretch of the search for the lowest path, which is many r²SCAN relaxations and elastic bands, in our DFT code (97 atoms): 2,579 s on 16 vCPUs (AMD EPYC)."]}